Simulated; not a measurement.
{"material": "P-6m2 NbN(10-10) on F-43m BAs(110)", "family": "metals on semiconductors and insulators", "design": {"substrate": "BAs", "film": "NbN P-6m2", "fit": 1}, "method": "One abrupt interface between two stoichiometric slabs in vacuum, at 0 K, with the film strained to the substrate. Indices are on the axes of each space group's standard setting. Each crystal was relaxed beforehand in r²SCAN+rVV10 in VASP. The learned potential PET-MAD ranked its faces and endings, and with D3 chose the arrangement, and but for magnetic metals and some other magnets set the film's thinning and inner displacements and each slab's far face, which DFT holds as they are. r²SCAN+rVV10 in our DFT code (PAW, 480 eV, dipole correction) relaxed up to 6 Å on each side of the interface, and the same atoms of each slab alone, for up to three pairs of endings. The values are those of the pair with the highest work of separation less the cost of its two cuts, which is the potential's less what the bare slabs gain in DFT. Band edges are those of the unstrained bulk crystals in HSE06, plus any spin–orbit shift from r²SCAN in VASP, lined up by the atoms' potentials in each slab's middle, and followed to the interface along any field there.", "check_against_measurements": {"summary": "The barriers were compared with published measurements on 249 pairs, whatever face was measured and with a pair's two barriers related by its measured gap, and were 0.45 eV off for electrons and 0.53 for holes (root mean square), with the largest misses on wide gaps. Their differences between two substrates under one metal beat predicting none, though for electrons only narrowly without the gaps of over 5 eV, but those between two metals on one substrate didn't: they were 0.44 eV off against 0.38, though 70% of those measured at 0.2 eV or more had the right sign. The works were compared with those of 62 pairs, mostly from liquid drops on ceramics or glass and then raised by 28% (the median by which the solid metals' calculated surface energies exceed their liquids' measured surface tensions), and were 0.76 J/m² too high on average, most of all on nitrides, SiC and diamond, and their differences were worse than predicting none (1.04 against 0.54 J/m²). The dipole is unchecked. Where two metals' barriers were calculated to differ by 0.65 eV or more, the measured difference was typically a third of that, so a ranking of metals is the calculation's, and may not hold in real contacts. The 25 electron barriers that were calculated at 0.6 eV or less, with 1.5 eV or more for holes, were 0.5 eV too low on average. About a fifth of the library was added after this comparison: most of its magnets, ordered alloys and semimetals, every crystal of over 24 atoms, and those with Pr, Nd or a noble gas. Eleven electron barriers with those metals, seven of them Cr's, were then 0.77 eV off, or 0.43 without Cr on BN, which was 2.2 eV too low. Three more were stopped unfinished.", "properties": {"electron barrier": {"bar": "missed, with an error in a change of substrate of 0.63 eV, against a bar of 0.40 and 1.31 for predicting no change", "least_change_taken_as_resolved": "0.65 eV"}, "hole barrier": {"bar": "missed, with an error in a change of substrate of 0.80 eV, against a bar of 0.40 and 1.71 for predicting no change", "least_change_taken_as_resolved": "0.8 eV"}}, "failed": {"a barrier's change between two metals on one substrate": "an error of 0.44 eV, against a bar of 0.40 and 0.38 for predicting no change", "work of separation": "an error in a change of 1.04 J/m², against a bar of 0.45 and 0.54 for predicting no change"}}, "warnings": ["Nothing tests how far the two crystals would react in time, or whether this interface could be grown. Other faces, endings or oxygen contents can give very different values."], "caution": "Some of these results are doubtful; see the notes after them.", "substrate": {"formula": "BAs", "space_group": "F-43m", "lattice_lengths_A": [4.78, 4.78, 4.78], "face": "(110)", "cells_in_the_ending": 1, "outer_planes_before_relaxing": "BAs, BAs at 1.7 Å", "on_the_relaxed_bare_face": "each element's outermost atom lies at a depth of 0.0 Å for As and 0.5 Å for B", "hse06_gap_eV": 1.75, "r2scan_rvv10_gap_without_spin_orbit_coupling_eV": 1.34, "spin_orbit_coupling_included": true, "bare_ionisation_energy_eV": 5.45, "bare_electron_affinity_eV": 3.69}, "film": {"formula": "NbN", "space_group": "P-6m2", "lattice_lengths_A": [2.948, 2.948, 2.873], "face": "(10-10)", "cells_in_the_ending": 1, "outer_planes_before_relaxing": "N, Nb at 0.9 Å, N at 2.6 Å", "on_the_relaxed_bare_face": "each element's outermost atom lies at a depth of 0.0 Å for N and 0.6 Å for Nb", "note": "The lattice lengths are the unstrained crystal's, and the bare levels the strained film's.", "bare_work_function_eV": 5.56}, "fit": "6 cells of NbN(10-10) on 3 of BAs(110), with [1-210] along [1-1-2], in 48.5 Å² and 144 atoms; the film is strained by −0.7% and −3.9% in the plane and +1.2% along its normal", "values": {"electron_barrier_eV": 0.64, "hole_barrier_eV": 1.12, "work_of_separation_J_per_m2": 0.73, "shortest_distance_across_A": 1.5, "interface_dipole_eV": 1.23}, "standard_errors": {}, "definitions": {"electron_barrier_eV": "The substrate's conduction edge less the Fermi level.", "hole_barrier_eV": "The Fermi level less the substrate's valence edge.", "work_of_separation_J_per_m2": "The energy to part the interface into two relaxed slabs, with the film still strained.", "shortest_distance_across_A": "The shortest distance between an atom of the substrate and one of the film.", "interface_dipole_eV": "How far joining raises the film's levels against the substrate's, from where a common vacuum level puts them."}, "search": ["the learned potential PET-MAD, with D3's dispersion, relaxed 32 placings, and has a work of separation of 1.34 J/m² for this one", "BAs ends, before relaxing and in one cell of its face, in BAs, BAs at 1.7 Å", "NbN ends, before relaxing and in one cell of its face, in N, Nb at 0.9 Å, N at 2.6 Å"], "other_endings": [], "bonding": "shortest distance across 1.50 Å (N–B, the film's atom first); contacts within 1.17 times their covalent radii and 0.7 Å of both atoms' shortest: N–B 6.2 per nm² at 1.50–1.54 Å, N–As 4.1 per nm² at 1.91–1.93 Å, Nb–As 2.1 per nm² at 2.74 Å", "structure": {"cell_A": [[3.38, 4.78, 0.0], [-6.761, 4.78, 0.0], [0.0, 0.0, 48.0]], "symbols": "B As B As B As B As B As B As B As B As B As B As B As B As B As B As B As B As B As B As B As B As B As B As B As B As B As B As B As B As B As B As B As B As B As B As B As B As B As B As B As B As B As B As Nb N Nb N Nb N Nb N Nb N Nb N Nb N Nb N Nb N Nb N Nb N Nb N Nb N Nb N Nb N Nb N Nb N Nb N Nb N Nb N Nb N Nb N Nb N Nb N Nb N Nb N Nb N Nb N Nb N Nb N", "substrate_atoms": 84, "positions_from_the_learned_potential_A": [[-1.69, 6.9, 7.12], [-3.38, 5.9, 6.59], [-3.38, 9.56, 8.41], [-5.07, 3.61, 8.43], [-1.69, 7.16, 10.13], [-3.38, 5.97, 10.12], [-3.38, 4.78, 11.81], [-1.69, 8.37, 11.81], [-1.69, 7.17, 13.5], [-3.38, 5.98, 13.5], [-3.38, 4.78, 15.19], [-5.07, 3.59, 15.19], [-1.69, 7.17, 16.88], [-3.38, 5.98, 16.88], [-3.38, 9.56, 18.57], [-5.07, 3.59, 18.57], [-1.69, 7.17, 20.26], [-3.38, 5.98, 20.26], [-3.38, 4.78, 21.95], [-5.07, 3.59, 21.95], [-1.69, 7.17, 23.64], [-3.38, 5.98, 23.64], [-3.35, 4.81, 25.33], [-5.03, 3.63, 25.31], [-1.6, 7.2, 26.97], [-3.32, 6.12, 26.94], [-3.2, 5.15, 28.69], [-4.92, 3.83, 28.48], [-5.07, 6.9, 7.12], [-0.0, 1.12, 6.59], [-0.0, 4.78, 8.41], [1.69, 3.61, 8.43], [-5.07, 7.16, 10.13], [0.0, 1.19, 10.12], [0.0, 0.0, 11.81], [1.69, 3.59, 11.81], [1.69, 2.39, 13.5], [0.0, 1.2, 13.5], [0.0, 0.0, 15.19], [1.69, 3.59, 15.19], [-5.07, 7.17, 16.88], [0.0, 1.2, 16.88], [-0.0, 4.78, 18.57], [1.69, 3.59, 18.57], [1.69, 2.39, 20.26], [0.0, 1.2, 20.26], [0.0, 0.0, 21.95], [1.69, 3.59, 21.95], [-5.07, 7.17, 23.64], [-0.0, 1.2, 23.64], [-3.38, 9.55, 25.35], [1.67, 3.6, 25.3], [-5.09, 7.11, 26.92], [-0.03, 1.19, 27.04], [-3.39, 9.51, 28.78], [1.68, 3.51, 28.52], [-1.69, 2.12, 7.12], [-0.0, 5.9, 6.59], [-3.38, 4.78, 8.41], [-1.69, 3.61, 8.43], [-1.69, 2.38, 10.13], [0.0, 5.97, 10.12], [0.0, 4.78, 11.81], [-1.69, 3.59, 11.81], [-1.69, 2.39, 13.5], [0.0, 5.98, 13.5], [0.0, 4.78, 15.19], [-1.69, 3.59, 15.19], [-1.69, 2.39, 16.88], [0.0, 5.98, 16.88], [-3.38, 4.78, 18.57], [-1.69, 3.59, 18.57], [-1.69, 2.39, 20.26], [0.0, 5.98, 20.26], [0.0, 4.78, 21.95], [-1.69, 3.59, 21.95], [-1.69, 2.39, 23.64], [-0.0, 5.98, 23.64], [-0.03, 4.75, 25.35], [-1.71, 3.56, 25.29], [-1.77, 2.29, 26.92], [-0.03, 5.89, 27.1], [-0.14, 4.47, 28.79], [-1.88, 3.57, 28.4], [1.42, 4.65, 41.41], [-0.55, 4.25, 40.53], [0.57, 3.45, 38.84], [-1.4, 3.05, 37.97], [1.42, 4.64, 36.24], [-0.55, 4.25, 35.38], [0.58, 3.44, 33.67], [-1.39, 3.06, 32.79], [-0.28, 2.26, 31.09], [-0.43, 4.35, 30.32], [-0.27, 2.26, 41.41], [-2.24, 1.86, 40.53], [-1.12, 1.06, 38.84], [0.29, 5.44, 37.97], [-0.27, 2.25, 36.24], [-2.24, 1.86, 35.38], [-1.11, 1.06, 33.67], [0.28, 5.44, 32.83], [1.45, 4.69, 31.18], [-2.25, 1.79, 30.45], [-0.83, 6.24, 41.41], [-2.8, 5.84, 40.53], [-1.68, 5.04, 38.84], [-3.65, 4.64, 37.97], [-0.83, 6.24, 36.24], [-2.8, 5.84, 35.38], [-1.69, 5.04, 33.65], [-3.65, 4.64, 32.76], [-2.51, 3.8, 31.02], [-2.89, 5.74, 30.09], [-2.52, 3.85, 41.41], [-4.5, 3.45, 40.53], [-3.37, 2.65, 38.84], [-1.96, 7.04, 37.97], [-2.52, 3.85, 36.24], [-4.49, 3.45, 35.38], [-3.37, 2.65, 33.65], [-1.97, 7.02, 32.77], [-0.82, 6.24, 31.07], [-4.56, 3.4, 30.29], [-3.09, 7.83, 41.41], [1.7, 2.65, 40.53], [-3.93, 6.64, 38.84], [0.86, 1.46, 37.97], [-3.09, 7.83, 36.24], [1.7, 2.65, 35.38], [-3.93, 6.62, 33.64], [0.86, 1.46, 32.77], [-4.78, 5.44, 31.08], [1.69, 2.68, 30.24], [-4.78, 5.44, 41.41], [0.01, 0.26, 40.53], [-5.62, 4.25, 38.84], [2.55, 3.85, 37.97], [-4.78, 5.44, 36.24], [0.01, 0.26, 35.38], [-5.62, 4.24, 33.65], [2.56, 3.83, 32.81], [-3.11, 7.79, 31.08], [0.02, 0.27, 30.26]], "relaxed_positions_A": [[-1.69, 6.9, 7.12], [-3.38, 5.9, 6.59], [-3.38, 9.56, 8.41], [-5.07, 3.61, 8.43], [-1.69, 7.16, 10.13], [-3.38, 5.97, 10.12], [-3.38, 4.78, 11.81], [-1.69, 8.37, 11.81], [-1.69, 7.17, 13.5], [-3.38, 5.98, 13.5], [-3.38, 4.78, 15.19], [-5.07, 3.59, 15.19], [-1.69, 7.17, 16.88], [-3.38, 5.98, 16.88], [-3.38, 9.56, 18.57], [-5.07, 3.59, 18.57], [-1.69, 7.17, 20.26], [-3.38, 5.98, 20.26], [-3.38, 4.78, 21.95], [-5.07, 3.59, 21.95], [-1.69, 7.17, 23.64], [-3.38, 5.98, 23.64], [-3.35, 4.81, 25.33], [-5.04, 3.63, 25.31], [-1.61, 7.22, 26.99], [-3.33, 6.12, 26.96], [-3.18, 5.16, 28.72], [-4.91, 3.83, 28.55], [-5.07, 6.9, 7.12], [-0.0, 1.12, 6.59], [-0.0, 4.78, 8.41], [1.69, 3.61, 8.43], [-5.07, 7.16, 10.13], [0.0, 1.19, 10.12], [0.0, 0.0, 11.81], [1.69, 3.59, 11.81], [1.69, 2.39, 13.5], [0.0, 1.2, 13.5], [0.0, 0.0, 15.19], [1.69, 3.59, 15.19], [-5.07, 7.17, 16.88], [0.0, 1.2, 16.88], [0.0, 4.78, 18.57], [1.69, 3.59, 18.57], [1.69, 2.39, 20.26], [0.0, 1.2, 20.26], [0.0, 0.0, 21.95], [1.69, 3.59, 21.95], [-5.07, 7.17, 23.64], [0.0, 1.2, 23.64], [-3.39, 9.55, 25.35], [1.66, 3.61, 25.3], [-5.1, 7.14, 26.93], [-0.04, 1.19, 27.06], [-3.39, 9.48, 28.85], [1.68, 3.51, 28.57], [-1.69, 2.12, 7.12], [-0.0, 5.9, 6.59], [-3.38, 4.78, 8.41], [-1.69, 3.61, 8.43], [-1.69, 2.38, 10.13], [0.0, 5.97, 10.12], [0.0, 4.78, 11.81], [-1.69, 3.59, 11.81], [-1.69, 2.39, 13.5], [0.0, 5.98, 13.5], [0.0, 4.78, 15.19], [-1.69, 3.59, 15.19], [-1.69, 2.39, 16.88], [0.0, 5.98, 16.88], [-3.38, 4.78, 18.57], [-1.69, 3.59, 18.57], [-1.69, 2.39, 20.26], [0.0, 5.98, 20.26], [0.0, 4.78, 21.95], [-1.69, 3.59, 21.95], [-1.69, 2.39, 23.64], [0.0, 5.98, 23.64], [-0.04, 4.76, 25.35], [-1.71, 3.56, 25.29], [-1.77, 2.31, 26.91], [-0.02, 5.89, 27.1], [-0.16, 4.41, 28.9], [-1.89, 3.58, 28.43], [1.44, 4.61, 41.46], [-0.53, 4.21, 40.59], [0.6, 3.41, 38.89], [-1.37, 3.01, 38.02], [1.44, 4.6, 36.3], [-0.53, 4.2, 35.43], [0.6, 3.4, 33.73], [-1.37, 3.02, 32.86], [-0.24, 2.23, 31.16], [-0.41, 4.31, 30.41], [-0.25, 2.21, 41.46], [-2.22, 1.82, 40.59], [-1.09, 1.02, 38.89], [0.32, 5.4, 38.02], [-0.25, 2.21, 36.3], [-2.22, 1.81, 35.43], [-1.08, 1.02, 33.74], [0.31, 5.4, 32.9], [1.48, 4.65, 31.24], [-2.2, 1.75, 30.57], [-0.81, 6.2, 41.46], [-2.78, 5.8, 40.59], [-1.66, 5.0, 38.89], [-3.63, 4.6, 38.02], [-0.81, 6.2, 36.3], [-2.78, 5.8, 35.43], [-1.66, 5.0, 33.71], [-3.63, 4.6, 32.82], [-2.48, 3.77, 31.1], [-2.87, 5.72, 30.11], [-2.5, 3.81, 41.46], [-4.47, 3.41, 40.59], [-3.35, 2.61, 38.89], [-1.94, 6.99, 38.02], [-2.5, 3.8, 36.3], [-4.47, 3.41, 35.43], [-3.34, 2.62, 33.72], [-1.94, 6.98, 32.83], [-0.79, 6.2, 31.16], [-4.53, 3.36, 30.35], [-3.06, 7.79, 41.46], [1.73, 2.61, 40.59], [-3.91, 6.59, 38.89], [0.88, 1.42, 38.02], [-3.06, 7.79, 36.3], [1.73, 2.61, 35.43], [-3.91, 6.59, 33.71], [0.89, 1.42, 32.84], [-4.77, 5.4, 31.14], [1.71, 2.63, 30.29], [-4.75, 5.4, 41.46], [0.04, 0.22, 40.59], [-5.6, 4.2, 38.89], [2.57, 3.81, 38.02], [-4.75, 5.4, 36.3], [0.04, 0.22, 35.43], [-5.6, 4.2, 33.71], [2.58, 3.79, 32.86], [-3.09, 7.75, 31.13], [0.03, 0.25, 30.32]], "largest_force_eV_per_A": 0.043}, "notes_on_the_results": {"known_limit": "Against measurements of liquid metals on crystals with a gap, this method's works of separation did worse than predicting no change. They are those of ideal, clean faces, and can be many times the measured ones, above all on diamond, SiC and nitrides. Our DFT code often warns that a k-mesh, which is shifted off Γ, lacks the crystal's symmetry. For 107 bulk crystals with that warning, the HSE06 gaps were within 0.1 eV of VASP's. Its effect on the slabs is untested. ", "warnings": ["The slab of BAs carries a field, by which its levels are put 0.26 eV lower at the interface than in its middle. The values are less sure for that."]}, "run_times": ["structure search with the learned potential PET-MAD and D3 (144 atoms): 227 s on 16 vCPUs (AMD EPYC).", "r²SCAN+rVV10 potentials and edges of a bulk crystal in our DFT code (2 atoms): 4 s on 16 vCPUs (AMD EPYC).", "HSE06 band edges of a bulk crystal in our DFT code (2 atoms): 8 s on 16 vCPUs (Intel Xeon).", "r²SCAN+rVV10 relaxation of a slab in our DFT code, 3 runs (60 to 144 atoms): 45 to 377 s each on 16 vCPUs (Intel Xeon).", "r²SCAN+rVV10 single point of a slab in our DFT code, 3 runs (60 to 144 atoms): 82 to 430 s each on 16 vCPUs (Intel Xeon)."]}